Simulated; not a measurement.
{"property": "energy of slip along a plane", "host": "GaP", "host_structure": "zinc-blende", "slip": "slip by 1/2[1 -1 0] on (1 1 1), in the shuffle set", "condition": "+2% of biaxial strain", "series": ["The slip by 1/2[1 -1 0] on (1 1 1), in the shuffle set in zinc-blende GaP, by biaxial strain"], "definition": "It's the generalised stacking-fault energy: the excess over the perfect crystal, for each unit of area, as the crystal above a plane slips on that below. Its highest value is the unstable fault energy, and isn't a dislocation's Peierls barrier. On the straight path the atoms and the cell relax only along the normal. Its second half mirrors its first. On the free path they also relax sideways, at right angles to the vector. No atom relaxes along the vector, and the plane keeps its smallest cell, so a lower route may exist. The strain lies in the fault's plane, and the crystal is free along the normal.", "method": "r²SCAN, with plane waves and PAW, in a leaning periodic cell of 14 atoms with no vacuum, and one slip plane in its 22 Å. The learned potential PET-MAD mapped 143 shifts, up to 1.4 Å to either side of the straight path, in the unstrained neutral crystal. Its lowest route gave the free path's starts. The plane waves faded out smoothly about a cutoff of 360 eV, with Gaussian smearing of 0.05 eV, and energies are taken to zero width. It was relaxed on 7×7×1 k-points, and its energy is on 12×12×1. The DFT code's search for lower electronic states ran on each final structure, and included magnetic ones. HSE06, PBEsol and LDA repeated the highest points as single points on r²SCAN's structures, at 300, 300 and 300 eV. The structures were scaled by 0.998 for PBEsol and 0.989 for LDA, which brings the pure host to that functional's own volume. HSE06 took the coarser mesh, and its energies add r²SCAN's change from that to the finer one. There is no spin–orbit coupling, and no vibration or temperature. Neighbours are listed out to 2.88 Å, or to 1.22 times the nearest one's distance if that is more.", "known_errors": "The energy of slip hasn't been checked against measurements. Cells half as long again moved six curves' tops by 0.3% on average. A search on a wider grid, with about four times the points, found no lower unbroken path for any of 20 curves drawn at random. The effect of strain or of carriers hasn't been checked against measurements.", "geometry_r2SCAN": {"vector_in_the_printed_cells_ang": [1.966, -3.405, 0.0], "its_length_ang": 3.932, "gap_between_the_atomic_planes_ang": 2.364}, "straight_path": {"highest_energy_mJ_per_m2": {"r2SCAN": 1619, "HSE06": 1617, "PBEsol": 1419, "LDA": 1474}, "agreement": "The methods agree on the sign. They span 200, or 13% of their mean size.", "its_share_of_the_vector": 0.5, "steepest_slope_r2SCAN_GPa": 13.77, "curve_r2SCAN": {"share_of_the_vector": [0.071, 0.143, 0.214, 0.286, 0.357, 0.429, 0.5], "energy_mJ_per_m2": [49.0, 197, 442, 777, 1159, 1487, 1619], "restoring_stress_GPa": [3.49, 7.02, 10.45, 13.15, 13.46, 8.95, 0.0], "expansion_along_the_normal_ang": [0.0, 0.0, -0.01, 0.0, 0.02, 0.06, 0.08], "gap_on_the_mesh_eV": [1.77, 1.74, 1.62, 1.26, 0.9, 0.65, 0.65], "shortest_distance_across_the_plane_ang": ["Ga–P 2.37", "Ga–P 2.40", "Ga–P 2.44", "Ga–P 2.52", "Ga–P 2.65", "Ga–P 2.83", "Ga–P 3.02"]}, "at_the_highest_point_r2SCAN": {"on_the_coarser_mesh_mJ_per_m2": 1641, "nearest_inequivalent_atoms": [{"element": "Ga", "height_ang": -4.33, "neighbours_ang": "1 P at 2.380, 3 P at 2.393", "bader_charge_e": 0.89}, {"element": "P", "height_ang": -1.95, "neighbours_ang": "1 Ga at 2.380, 3 Ga at 2.409", "bader_charge_e": -0.84}, {"element": "Ga", "height_ang": -1.14, "neighbours_ang": "3 P at 2.409", "bader_charge_e": 0.92}, {"element": "P", "height_ang": 1.14, "neighbours_ang": "3 Ga at 2.421", "bader_charge_e": -0.97}, {"element": "Ga", "height_ang": 1.98, "neighbours_ang": "1 P at 2.372, 3 P at 2.421", "bader_charge_e": 0.9}, {"element": "P", "height_ang": 4.36, "neighbours_ang": "1 Ga at 2.372, 3 Ga at 2.391", "bader_charge_e": -0.9}], "cell_ang": [[3.932, 0.0, 0.0], [1.966, 3.405, 0.0], [-0.983, -0.568, 21.935]], "atoms_ang": ["P 1.966 1.135 1.141", "Ga 3.932 2.270 1.894", "P 3.932 2.270 4.265", "Ga 0.000 0.000 5.021", "P 0.000 0.000 7.401", "Ga 1.966 1.135 8.207", "P 4.915 2.838 10.494", "Ga 0.983 0.568 11.334", "P 0.983 0.568 13.706", "Ga 2.949 1.703 14.455", "P 2.949 1.703 16.828", "Ga 4.915 2.838 17.581", "P 4.915 2.838 19.951", "Ga 0.983 0.568 20.705"]}}, "free_path": {"highest_energy_mJ_per_m2": {"r2SCAN": 1503, "HSE06": 1504, "PBEsol": 1305, "LDA": 1355}, "agreement": "The methods agree on the sign. They span 199, or 14% of their mean size.", "its_share_of_the_vector": 0.5, "curve_r2SCAN": {"share_of_the_vector": [0.071, 0.143, 0.214, 0.286, 0.357, 0.429, 0.5, 0.571, 0.643, 0.714, 0.786, 0.857, 0.929], "energy_mJ_per_m2": [48.9, 195, 434, 752, 1104, 1393, 1503, 1393, 1104, 752, 434, 195, 48.9], "restoring_stress_GPa": [3.48, 6.9, 10.07, 12.32, 12.15, 7.66, 0.0, -7.66, -12.15, -12.32, -10.07, -6.9, -3.48], "expansion_along_the_normal_ang": [0.0, 0.0, -0.01, -0.02, -0.02, -0.01, 0.0, -0.01, -0.02, -0.02, -0.01, 0.0, 0.0], "move_to_the_side_ang": [0.0, -0.05, -0.12, -0.22, -0.33, -0.47, -0.52, -0.47, -0.33, -0.22, -0.12, -0.05, 0.0], "gap_on_the_mesh_eV": [1.77, 1.73, 1.59, 1.21, 0.84, 0.61, 0.66, 0.61, 0.84, 1.21, 1.59, 1.73, 1.77], "shortest_distance_across_the_plane_ang": ["Ga–P 2.37", "Ga–P 2.39", "Ga–P 2.44", "Ga–P 2.51", "Ga–P 2.63", "Ga–P 2.79", "Ga–P 2.98", "Ga–P 2.79", "Ga–P 2.63", "Ga–P 2.51", "Ga–P 2.44", "Ga–P 2.39", "Ga–P 2.37"]}, "at_the_highest_point_r2SCAN": {"on_the_coarser_mesh_mJ_per_m2": 1526, "nearest_inequivalent_atoms": [{"element": "Ga", "height_ang": -4.27, "neighbours_ang": "1 P at 2.376, 2 P at 2.392, 1 P at 2.398", "bader_charge_e": 0.9}, {"element": "P", "height_ang": -1.9, "neighbours_ang": "1 Ga at 2.361, 1 Ga at 2.376, 2 Ga at 2.430", "bader_charge_e": -0.85}, {"element": "Ga", "height_ang": -1.1, "neighbours_ang": "1 P at 2.361, 2 P at 2.430", "bader_charge_e": 0.92}, {"element": "P", "height_ang": 1.1, "neighbours_ang": "1 Ga at 2.385, 2 Ga at 2.448", "bader_charge_e": -0.98}, {"element": "Ga", "height_ang": 1.96, "neighbours_ang": "1 P at 2.368, 1 P at 2.385, 2 P at 2.448", "bader_charge_e": 0.9}, {"element": "P", "height_ang": 4.33, "neighbours_ang": "1 Ga at 2.368, 3 Ga at 2.391", "bader_charge_e": -0.9}], "cell_ang": [[3.932, 0.0, 0.0], [1.966, 3.405, 0.0], [-1.436, -0.829, 21.852]], "atoms_ang": ["P 2.109 1.218 1.187", "Ga 4.075 2.353 1.941", "P 4.091 2.362 4.310", "Ga 0.163 0.094 5.069", "P 0.019 0.011 7.439", "Ga 1.943 1.122 8.239", "P 4.597 2.654 10.446", "Ga 0.626 0.361 11.303", "P 0.681 0.393 13.670", "Ga 2.646 1.528 14.420", "P 2.644 1.527 16.791", "Ga 4.611 2.662 17.546", "P 4.607 2.660 19.914", "Ga 0.675 0.390 20.669"]}}, "perfect_crystal_r2SCAN": {"space_group": "F-43m (216)", "unstrained_cell_to_which_the_indices_refer": {"a_ang": 5.452, "b_ang": 5.452, "c_ang": 5.452, "alpha": 90.0, "beta": 90.0, "gamma": 90.0}, "bulk_modulus_at_fixed_shape_and_sites_GPa": 88, "unstrained_gap_eV": 1.85, "stress_xx_yy_zz_GPa_tension_positive": [3.8, 3.8, 0.0], "atoms": [{"element": "P", "neighbours_ang": "1 Ga at 2.364, 3 Ga at 2.394", "bader_charge_e": -0.92}, {"element": "Ga", "neighbours_ang": "1 P at 2.364, 3 P at 2.394", "bader_charge_e": 0.92}]}, "run_times": ["r²SCAN relaxation of the perfect crystal, in the DFT code (2 atoms): 7 s on 8 vCPUs (AMD EPYC).", "a search of paths of slip on the learned potential PET-MAD (8 atoms): 24 s on 16 vCPUs (AMD EPYC).", "r²SCAN single points of the perfect crystal, in the DFT code (14 atoms): 38 s on 8 vCPUs (Intel Xeon).", "r²SCAN relaxations and single points along a slip, in the DFT code, 3 runs (14 atoms): 36 to 589 s each on 16 vCPUs (AMD EPYC, Intel Xeon).", "HSE06 single points on r²SCAN's structures, in the DFT code (14 atoms): 820 s on 16 vCPUs (Intel Xeon).", "PBEsol search for the perfect crystal's volume, in the DFT code (2 atoms): 5 s on 8 vCPUs (AMD EPYC).", "PBEsol single points on r²SCAN's structures, in the DFT code (14 atoms): 117 s on 16 vCPUs (Intel Xeon).", "LDA search for the perfect crystal's volume, in the DFT code (2 atoms): 5 s on 8 vCPUs (AMD EPYC).", "LDA single points on r²SCAN's structures, in the DFT code (14 atoms): 22 s on 16 vCPUs (AMD EPYC)."]}